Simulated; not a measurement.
{"formula": "Sc5Fe2Te2", "space_group": "Cmcm", "property": "orbital make-up of the electronic states", "method": {"name": "r²SCAN, with Löwdin's projections of the states", "program": "our DFT code", "known_error": "In our tests on 61 crystals, our DFT code and VASP agreed within 0.05 eV on a centre and 1 point on a share nine times in ten, but another choice of orbitals often changes a share by 10 to 60% of itself, and typically moves a centre by 0.1 eV, or by 0.3 for an early metal's d and 0.7 for a metal's p."}, "notes": ["Our DFT code projects the states on free atoms' orbitals, made orthogonal by Löwdin's method, and our own script averages over energy, so counts and shares are approximate.", "A shell's centre is the mean energy of the middle 80% of its filled states, over all its element's atoms, and its marks are the means around their 10% and 90% points. Its count includes its share of the bonds, so a formally empty shell has one too.", "Energies are from the Fermi level, and states are counted down to −12 eV, or −17 for Sc 3d, Te 5s and Te 5p. A shell may have gaps between its marks, so its centre is a mean and needn't be a level. Weight in a distant band can pull a mark far out, and the centre too.", "Densities of states are of both spins, and are converged to about 5%, except beside narrow peaks and in dips. Those at the Fermi level are averaged over about 0.1 eV, so beside a steep edge they take in its tail.", "The rest of the states lies in shells that aren't named, such as most elements' outer s, or in no orbital, as between the atoms. Most metals' empty p shells aren't projected on, so their neighbours' counts and shares take in part of that weight.", "The d shell of Sc is wide enough to take in part of the neighbours' states, so its weight in the filled states and at the Fermi level can be too high.", "These states are calculated without spin–orbit coupling, which would split Te 5p.", "The remaining notes are on the crystal's structure and ground state.", "r²SCAN can give a metal moments that are too large, or that the real one lacks, and can choose the wrong order."], "caution": "The crystal's structure or ground state is in some doubt; see the notes after the results.", "structure": {"cell": {"a": 3.788, "b": 14.229, "c": 14.288}, "sites": [["Sc", "4c", 0, 0.1117, 0.25], ["Sc", "8f", 0, 0.2416, 0.6307], ["Sc", "8f", 0, 0.471, 0.1235], ["Fe", "4c", 0, 0.326, 0.25], ["Fe", "4c", 0, 0.9142, 0.25], ["Te", "8f", 0, 0.1211, 0.0395]], "relaxed_in": "r²SCAN", "starting_structure": "a guess, made by putting other elements into another crystal's structure, and relaxing or resizing it with learned potentials"}, "values": {"filled_shells": {"Sc 3d": {"electrons_per_atom": 1.9, "centre_eV": -1.69, "lower_mark_eV": -4.5, "upper_mark_eV": -0.3}, "Fe 3d": {"electrons_per_atom": 6.9, "centre_eV": -2.15, "lower_mark_eV": -3.6, "upper_mark_eV": -0.7}, "Te 5s": {"electrons_per_atom": 1.7, "centre_eV": -12.38, "lower_mark_eV": -13.0, "upper_mark_eV": -10.2}, "Te 5p": {"electrons_per_atom": 4.7, "centre_eV": -4.09, "lower_mark_eV": -5.6, "upper_mark_eV": -2.1}}, "states_at_the_fermi_level_per_eV_per_atom": 0.43, "mean_states_per_eV_per_atom_in_ranges_from_the_fermi_level": {"−1.5 to 0 eV": 0.82, "−0.3 to 0 eV": 0.56, "0 to 0.3 eV": 0.59, "0 to 1.5 eV": 0.96}, "shares_at_the_fermi_level_percent": {"Sc 3d": 65, "Fe 3d": 16, "Te 5p": 3, "the rest": 16}, "states_at_the_fermi_level_per_eV_per_atom_of_its_element": {"Sc 3d": 0.51, "Fe 3d": 0.31, "Te 5s": 0.006, "Te 5p": 0.053}}, "ground_state": {"method": "r²SCAN", "program": "our DFT code", "energy_above_hull_meV_per_atom": 63, "magnetic_order": "antiferromagnetic", "kind_of_order_is_decided_in_this_method": false}, "notes_on_the_results": {"notes": ["Within 1.5 eV of the Fermi level the density of states, per eV and atom and averaged over about 0.1 eV, is highest (1.28) at +1.35 eV. Within 1.5 eV of the Fermi level it is lowest (0.42) at −0.05 eV.", "The remaining notes are on the crystal's structure and ground state.", "The magnetic order is undecided, since the lowest states are too close to rank with confidence."]}, "run_times": {"this_property": ["Our DFT code, r²SCAN single point with density of states (36 atoms, 81 k-points, 425-point k-mesh for the density of states, spin-polarised): 5.8 min on 16 vCPUs (Intel Xeon)."]}}